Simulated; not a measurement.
{"series": "Adsorption of the compounds M(EtCp)2 on hydroxylated α-Al₂O₃(0001), with 15.3 bridging OH per nm²", "what_changes": "the central atom M", "about": "These values are gathered from the members' own records, and the series may have further members that aren't given here. A pair of members is compared in the methods that have both. The methods disagree on it if two put it in opposite orders, each by more than any stated margin, and it's otherwise too close to tell if one is within that margin. Signs are counted likewise. A percentage is null where the mean size is within the margin. Agreement between methods doesn't show that they're right.", "quantities": [{"quantity": "adsorption energy, in eV", "methods_and_checks": ["Plane-wave PAW DFT, with one adsorbate in a periodic slab's cell. A learned potential proposed the poses, r²SCAN+rVV10 relaxed the best, and the other functionals took its lowest structure, which they relaxed again on metals and left as it was elsewhere, so another form may be lower in them. Each value is for the lowest structure found in which the adsorbate stays whole, counted from the clean slab and the free adsorbate, and is negative for binding. A member that reacted in every start, or in effect in its lowest structure, is missing. Reactions weren't searched for and no barrier was calculated, so a member with no remark on a lower product may be only metastable too. Members can also differ in their cell, as each one's coverage shows, and unlike surfaces in their slab's thickness and in how fully they're ended."], "members": [{"member": "Mg(EtCp)2", "note": "0.7 per nm²; Mg bonded to the surface's O at 2.03 Å, with 8 Mg–C bonds much stretched; its class is unchecked against measurements; its own record has a doubt", "r²SCAN+rVV10": -1.7, "rev-vdW-DF2": -1.61, "RPBE-D3": -2.03, "HSE06-D3": -2.01, "ωB97M-V": -1.73}, {"member": "Mn(EtCp)2", "note": "0.7 per nm²; Mn bonded to the surface's O at 2.16 Å, with 7 Mn–C bonds much stretched; its class is unchecked against measurements; its own record has a doubt. ", "r²SCAN+rVV10": -1.5, "rev-vdW-DF2": -1.23, "RPBE-D3": -1.83, "HSE06-D3": -1.89, "ωB97M-V": -1.49}, {"member": "Co(EtCp)2", "note": "0.7 per nm²; no bond to the surface; its class is unchecked against measurements. ", "r²SCAN+rVV10": -1.01, "rev-vdW-DF2": -0.86, "RPBE-D3": -1.04, "HSE06-D3": -1.09, "ωB97M-V": -1.1}, {"member": "Ni(EtCp)2", "note": "0.7 per nm²; no bond to the surface; its class is unchecked against measurements", "r²SCAN+rVV10": -1.0, "rev-vdW-DF2": -0.87, "RPBE-D3": -1.05, "HSE06-D3": -1.11, "ωB97M-V": -1.1}, {"member": "Ru(EtCp)2", "note": "0.7 per nm²; no bond to the surface; its class is unchecked against measurements", "r²SCAN+rVV10": -1.03, "rev-vdW-DF2": -0.89, "RPBE-D3": -1.07, "HSE06-D3": -1.15, "ωB97M-V": -1.13}], "agreement": {"margin": 0.05, "all methods": {"on_each_member's_sign": {"agree": 5, "disagree": 0}, "on_each_pair's_order": {"agree": 7, "disagree": 0, "too_close_to_tell": 3}}, "rev-vdW-DF2 against r²SCAN+rVV10": {"on_each_member's_sign": {"agree": 5, "disagree": 0}, "on_each_pair's_order": {"agree": 7, "disagree": 0, "too_close_to_tell": 3}, "mean_difference": 0.156, "mean_absolute_difference_as_percent_of_the_mean_size": 12.5, "mean_absolute_difference_in_changes_between_members_as_percent_of_their_mean_size": 20.1}, "RPBE-D3 against r²SCAN+rVV10": {"on_each_member's_sign": {"agree": 5, "disagree": 0}, "on_each_pair's_order": {"agree": 7, "disagree": 0, "too_close_to_tell": 3}, "mean_difference": -0.156, "mean_absolute_difference_as_percent_of_the_mean_size": 12.5, "mean_absolute_difference_in_changes_between_members_as_percent_of_their_mean_size": 47.1}, "HSE06-D3 against r²SCAN+rVV10": {"on_each_member's_sign": {"agree": 5, "disagree": 0}, "on_each_pair's_order": {"agree": 7, "disagree": 0, "too_close_to_tell": 3}, "mean_difference": -0.202, "mean_absolute_difference_as_percent_of_the_mean_size": 16.2, "mean_absolute_difference_in_changes_between_members_as_percent_of_their_mean_size": 43.4}, "ωB97M-V against r²SCAN+rVV10": {"on_each_member's_sign": {"agree": 5, "disagree": 0}, "on_each_pair's_order": {"agree": 7, "disagree": 0, "too_close_to_tell": 3}, "mean_difference": -0.062, "mean_absolute_difference_as_percent_of_the_mean_size": 5.3, "mean_absolute_difference_in_changes_between_members_as_percent_of_their_mean_size": 15.3}}}]}